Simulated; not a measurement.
{"material": "Im-3m Ta(100) on Cmc2₁ Ca₃Ti₂O₇(100)", "family": "metals on semiconductors and insulators", "design": {"substrate": "Ca3Ti2O7", "film": "Ta", "fit": 1}, "method": "One abrupt interface between two stoichiometric slabs in vacuum, at 0 K, with the film strained to the substrate. Each crystal was relaxed beforehand in r²SCAN+rVV10 in VASP. The learned potential PET-MAD ranked its faces and endings, and with D3 chose the arrangement, and but for a ferromagnet set the film's thinning and inner displacements and each slab's far face, which DFT holds as they are. r²SCAN+rVV10 in our DFT code (PAW, 480 eV, dipole correction) relaxed up to 6 Å on each side of the interface, and the same atoms of each slab alone, for up to three pairs of endings. The values are those of the pair with the highest work of separation less what its two cuts cost in the potential. Band edges are those of the unstrained bulk crystals in HSE06, plus any spin–orbit shift from r²SCAN in VASP, lined up by the atoms' potentials in each slab's middle, and followed to the interface along any field there.", "check_against_measurements": {"summary": "The barriers were compared with published measurements on 249 pairs, whatever face was measured and with a pair's two barriers related by its measured gap, and were 0.45 eV off for electrons and 0.53 for holes (root mean square), with the largest misses on wide gaps. Their differences between two substrates under one metal beat predicting none, though for electrons only narrowly without the gaps of over 5 eV, but those between two metals on one substrate didn't: they were 0.44 eV off against 0.38, though 70% of those measured at 0.2 eV or more had the right sign. The works were compared with those of 62 pairs, mostly from liquid drops on ceramics or glass and then raised by 28% (the median by which the solid metals' calculated surface energies exceed their liquids' measured surface tensions), and were 0.76 J/m² too high on average, most of all on nitrides, SiC and diamond, and their differences were worse than predicting none (1.04 against 0.54 J/m²). The dipole is unchecked. Where two metals' barriers were calculated to differ by 0.65 eV or more, the measured difference was typically a third of that, so a ranking of metals is the calculation's, and may not hold in real contacts. The 25 electron barriers that were calculated at 0.6 eV or less, with 1.5 eV or more for holes, were 0.5 eV too low on average. About a fifth of the library was added after this comparison: most of its magnets, ordered alloys and semimetals, every crystal of over 24 atoms, and those with Pr, Nd or a noble gas. Eleven electron barriers with those metals, seven of them Cr's, were then 0.77 eV off, or 0.43 without Cr on BN, which was 2.2 eV too low. Three more were stopped unfinished.", "properties": {"electron barrier": {"bar": "missed, with an error in a change of substrate of 0.63 eV, against a bar of 0.40 and 1.31 for predicting no change", "least_change_taken_as_resolved": "0.65 eV"}, "hole barrier": {"bar": "missed, with an error in a change of substrate of 0.80 eV, against a bar of 0.40 and 1.71 for predicting no change", "least_change_taken_as_resolved": "0.8 eV"}}, "failed": {"a barrier's change between two metals on one substrate": "an error of 0.44 eV, against a bar of 0.40 and 0.38 for predicting no change", "work of separation": "an error in a change of 1.04 J/m², against a bar of 0.45 and 0.54 for predicting no change"}}, "known_limit": "Against measurements of liquid metals on crystals with a gap, this method's works of separation did worse than predicting no change. They are those of ideal, clean faces, and can be many times the measured ones, above all on diamond, SiC and nitrides. Our DFT code often warns that a k-mesh, which is shifted off Γ, lacks the crystal's symmetry. For 107 bulk crystals with that warning, the HSE06 gaps were within 0.1 eV of VASP's. Its effect on the slabs is untested.", "warnings": ["Nothing tests whether the two crystals would react, or whether this interface could be grown. Other faces, endings or oxygen contents can give very different values."], "caution": "Some of these results are doubtful; see the notes after them.", "substrate": {"formula": "Ca3Ti2O7", "space_group": "Cmc2_1", "lattice_lengths_A": [19.41, 5.4, 5.436], "face": "(100)", "cells_in_the_ending": 1, "outer_planes_before_relaxing": "Ca₂O₂, Ti₂O₂ at 1.8 Å, O₂ at 2.2 Å", "hse06_gap_eV": 4.03, "spin_orbit_coupling_included": false, "bare_ionisation_energy_eV": 5.4, "bare_electron_affinity_eV": 1.36}, "film": {"formula": "Ta", "space_group": "Im-3m", "lattice_lengths_A": [3.294, 3.294, 3.294], "face": "(100)", "cells_in_the_ending": 1, "outer_planes_before_relaxing": "Ta, Ta at 1.6 Å", "bare_work_function_eV": 3.72}, "fit": "5 cells of Ta(100) on 2 of Ca₃Ti₂O₇(100), with [012] along [011], in 58.7 Å² and 131 atoms; the film is strained by +4.4% and +3.7% in the plane and −5.3% along its normal", "values": {"electron_barrier_eV": 0.23, "hole_barrier_eV": 3.81, "work_of_separation_J_per_m2": 1.97, "shortest_distance_across_A": 1.99, "interface_dipole_eV": 2.14}, "standard_errors": {"electron_barrier_eV": 0.2, "hole_barrier_eV": 0.2}, "definitions": {"electron_barrier_eV": "The substrate's conduction edge less the Fermi level.", "hole_barrier_eV": "The Fermi level less the substrate's valence edge.", "work_of_separation_J_per_m2": "The energy to part the interface into two relaxed slabs, with the film still strained.", "shortest_distance_across_A": "The shortest distance between an atom of the substrate and one of the film.", "interface_dipole_eV": "How far joining raises the film's levels against the substrate's, from where a common vacuum level puts them.", "standard_errors": "Rough allowances for tied endings, a field in a slab or charge in r²SCAN's bands. They aren't statistical, and leave out the method's own error."}, "search": ["the learned potential PET-MAD, with D3's dispersion, relaxed 32 placings, and has a work of separation of 2.20 J/m² for this one", "Ca₃Ti₂O₇ ends, before relaxing and in one cell of its face, in Ca₂O₂, Ti₂O₂ at 1.8 Å, O₂ at 2.2 Å"], "other_endings": [], "bonding": "shortest distance across 1.99 Å (Ta–O, the film's atom first); contacts within 1.17 times their covalent radii and 0.7 Å of both atoms' shortest: Ta–O 6.8 per nm² at 1.99–2.02 Å, Ta–Ca 3.4 per nm² at 2.97–3.82 Å", "structure": {"cell_A": [[5.4, 5.436, 0.0], [-5.4, 5.436, 0.0], [0.0, 0.0, 43.2]], "symbols": "O O Ca Ca O O Ti Ti O O Ca Ca O O O O Ti Ti O O Ca Ca O O O O Ca Ca O O Ti Ti O O Ca Ca O O O O Ti Ti O O Ca Ca O O O O Ca Ca O O Ti Ti O O Ca Ca O O O O Ti Ti O O Ca Ca O O O O Ca Ca O O Ti Ti O O Ca Ca O O O O Ti Ti O O Ca Ca O O Ta Ta Ta Ta Ta Ta Ta Ta Ta Ta Ta Ta Ta Ta Ta Ta Ta Ta Ta Ta Ta Ta Ta Ta Ta Ta Ta Ta Ta Ta Ta Ta Ta Ta Ta", "substrate_atoms": 96, "positions_from_the_learned_potential_A": [[1.7, 2.78, 7.27], [-1.69, 5.5, 7.27], [-3.94, 5.89, 7.48], [-1.45, 8.62, 7.48], [0.25, 4.52, 8.89], [-0.25, 7.24, 8.89], [1.35, 2.98, 9.13], [-1.35, 5.7, 9.13], [-2.94, 6.73, 9.43], [2.95, 4.01, 9.43], [-1.36, 8.17, 11.09], [-4.04, 5.44, 11.09], [-0.97, 5.73, 11.07], [0.97, 3.01, 11.08], [2.91, 4.06, 12.7], [-2.91, 6.78, 12.7], [-1.35, 5.66, 12.99], [1.35, 2.95, 12.99], [-0.21, 7.2, 13.23], [0.21, 4.49, 13.23], [-1.39, 8.56, 14.71], [-4.01, 5.84, 14.71], [-1.69, 5.54, 14.9], [1.69, 2.82, 14.9], [-1.01, 8.26, 16.93], [-4.39, 5.54, 16.93], [-1.31, 5.84, 17.13], [1.31, 3.12, 17.13], [2.91, 4.49, 18.6], [-2.91, 7.2, 18.6], [-1.35, 8.38, 18.84], [-4.05, 5.66, 18.84], [-0.21, 6.78, 19.13], [0.21, 4.06, 19.13], [1.34, 2.72, 20.74], [-1.25, 5.4, 20.77], [-3.61, 5.67, 20.78], [-1.68, 8.5, 20.78], [0.17, 4.04, 22.4], [-0.18, 6.86, 22.57], [-3.96, 5.64, 22.62], [-1.38, 8.41, 22.63], [-2.83, 7.19, 22.83], [2.83, 4.47, 22.89], [1.31, 2.98, 24.29], [-1.4, 5.97, 24.4], [-4.04, 5.74, 24.7], [-1.26, 8.54, 24.71], [1.7, 8.22, 7.27], [3.7, 5.5, 7.27], [1.46, 5.89, 7.48], [-1.45, 3.18, 7.48], [0.25, 9.96, 8.89], [-0.25, 1.8, 8.89], [1.35, 8.41, 9.13], [4.05, 5.7, 9.13], [2.46, 6.73, 9.43], [-2.45, 4.01, 9.43], [-1.36, 2.73, 11.09], [1.36, 5.44, 11.09], [4.43, 5.73, 11.07], [0.97, 8.44, 11.08], [-2.49, 4.06, 12.7], [2.49, 6.78, 12.7], [4.05, 5.66, 12.99], [1.35, 8.38, 12.99], [-0.21, 1.77, 13.23], [0.21, 9.92, 13.23], [-1.39, 3.12, 14.71], [1.39, 5.84, 14.71], [3.71, 5.54, 14.9], [1.69, 8.26, 14.9], [-1.01, 2.82, 16.93], [1.01, 5.54, 16.93], [4.09, 5.84, 17.13], [1.31, 8.56, 17.13], [-2.49, 4.49, 18.6], [2.49, 7.2, 18.6], [-1.35, 2.95, 18.84], [1.35, 5.66, 18.84], [-0.21, 1.34, 19.13], [0.21, 9.5, 19.13], [1.3, 8.18, 20.75], [4.02, 5.5, 20.73], [1.65, 5.77, 20.81], [-1.76, 2.94, 20.81], [0.2, 9.57, 22.56], [-0.14, 1.34, 22.42], [1.33, 5.62, 22.71], [-1.36, 2.86, 22.68], [2.51, 7.12, 23.05], [-2.47, 4.41, 23.01], [1.33, 8.59, 24.34], [4.21, 5.63, 24.3], [0.81, 5.3, 24.71], [-0.94, 2.53, 24.71], [0.22, 4.96, 35.93], [1.3, 2.79, 34.6], [0.22, 4.97, 32.98], [1.3, 2.79, 31.39], [0.29, 4.97, 29.83], [1.3, 2.8, 28.09], [0.59, 5.08, 26.67], [3.46, 3.88, 35.93], [-0.86, 7.14, 34.6], [3.46, 3.88, 32.98], [-0.86, 7.14, 31.39], [3.46, 3.81, 29.83], [-0.91, 6.98, 28.22], [-1.78, 8.9, 26.62], [-0.86, 1.7, 35.93], [0.22, 10.4, 34.6], [-0.86, 1.71, 32.98], [0.22, 10.4, 31.39], [-0.86, 1.78, 29.83], [0.05, 10.43, 28.21], [-0.94, 2.16, 26.65], [-3.02, 6.05, 35.93], [-1.94, 3.88, 34.6], [-3.01, 6.05, 32.98], [-1.94, 3.88, 31.39], [-3.09, 6.06, 29.83], [-1.9, 4.07, 28.2], [-3.51, 5.97, 26.62], [1.3, 8.22, 35.93], [2.38, 6.05, 34.6], [1.3, 8.23, 32.98], [2.38, 6.05, 31.39], [1.31, 8.22, 29.93], [2.57, 5.98, 28.21], [1.32, 8.17, 27.25]], "relaxed_positions_A": [[1.7, 2.78, 7.27], [-1.69, 5.5, 7.27], [-3.94, 5.89, 7.48], [-1.45, 8.62, 7.48], [0.25, 4.52, 8.89], [-0.25, 7.24, 8.89], [1.35, 2.98, 9.13], [-1.35, 5.7, 9.13], [-2.94, 6.73, 9.43], [2.95, 4.01, 9.43], [-1.36, 8.17, 11.09], [-4.04, 5.44, 11.09], [-0.97, 5.73, 11.07], [0.97, 3.01, 11.08], [2.91, 4.06, 12.7], [-2.91, 6.78, 12.7], [-1.35, 5.66, 12.99], [1.35, 2.95, 12.99], [-0.21, 7.2, 13.23], [0.21, 4.49, 13.23], [-1.39, 8.56, 14.71], [-4.01, 5.84, 14.71], [-1.69, 5.54, 14.9], [1.69, 2.82, 14.9], [-1.01, 8.26, 16.93], [-4.39, 5.54, 16.93], [-1.31, 5.84, 17.13], [1.31, 3.12, 17.13], [2.91, 4.49, 18.6], [-2.91, 7.2, 18.6], [-1.35, 8.38, 18.84], [-4.05, 5.66, 18.84], [-0.21, 6.78, 19.13], [0.21, 4.06, 19.13], [1.33, 2.72, 20.75], [-1.24, 5.38, 20.78], [-3.6, 5.67, 20.77], [-1.69, 8.51, 20.77], [0.19, 4.02, 22.4], [-0.21, 6.84, 22.53], [-3.96, 5.64, 22.61], [-1.38, 8.42, 22.62], [-2.86, 7.22, 22.83], [2.86, 4.5, 22.88], [1.3, 2.99, 24.31], [-1.42, 6.0, 24.4], [-4.03, 5.75, 24.71], [-1.25, 8.56, 24.71], [1.7, 8.22, 7.27], [3.7, 5.5, 7.27], [1.46, 5.89, 7.48], [-1.45, 3.18, 7.48], [0.25, 9.96, 8.89], [-0.25, 1.8, 8.89], [1.35, 8.41, 9.13], [4.05, 5.7, 9.13], [2.46, 6.73, 9.43], [-2.45, 4.01, 9.43], [-1.36, 2.73, 11.09], [1.36, 5.44, 11.09], [4.43, 5.73, 11.07], [0.97, 8.44, 11.08], [-2.49, 4.06, 12.7], [2.49, 6.78, 12.7], [4.05, 5.66, 12.99], [1.35, 8.38, 12.99], [-0.21, 1.77, 13.23], [0.21, 9.92, 13.23], [-1.39, 3.12, 14.71], [1.39, 5.84, 14.71], [3.71, 5.54, 14.9], [1.69, 8.26, 14.9], [-1.01, 2.82, 16.93], [1.01, 5.54, 16.93], [4.09, 5.84, 17.13], [1.31, 8.56, 17.13], [-2.49, 4.49, 18.6], [2.49, 7.2, 18.6], [-1.35, 2.95, 18.84], [1.35, 5.66, 18.84], [-0.21, 1.34, 19.13], [0.21, 9.5, 19.13], [1.3, 8.16, 20.76], [4.01, 5.51, 20.73], [1.66, 5.76, 20.8], [-1.76, 2.94, 20.81], [0.22, 9.55, 22.55], [-0.16, 1.32, 22.41], [1.32, 5.63, 22.71], [-1.37, 2.86, 22.69], [2.48, 7.14, 23.04], [-2.45, 4.43, 23.01], [1.34, 8.6, 24.39], [4.24, 5.63, 24.3], [0.78, 5.32, 24.69], [-0.95, 2.52, 24.7], [0.21, 4.98, 35.96], [1.29, 2.8, 34.62], [0.22, 4.98, 33.0], [1.3, 2.81, 31.42], [0.27, 4.96, 29.83], [1.3, 2.84, 28.13], [0.61, 5.12, 26.67], [3.45, 3.89, 35.96], [-0.87, 7.15, 34.62], [3.46, 3.89, 33.0], [-0.86, 7.16, 31.42], [3.44, 3.84, 29.83], [-0.93, 6.98, 28.27], [-1.76, 8.89, 26.63], [-0.87, 1.71, 35.96], [0.21, 10.41, 34.62], [-0.86, 1.72, 33.0], [0.22, 10.42, 31.42], [-0.84, 1.79, 29.83], [0.05, 10.46, 28.26], [-0.94, 2.18, 26.67], [-3.03, 6.06, 35.96], [-1.95, 3.89, 34.62], [-3.02, 6.07, 33.0], [-1.94, 3.89, 31.42], [-3.09, 6.08, 29.83], [-1.91, 4.1, 28.25], [-3.52, 6.01, 26.64], [1.29, 8.24, 35.96], [2.37, 6.06, 34.62], [1.3, 8.24, 33.0], [2.38, 6.07, 31.42], [1.31, 8.23, 30.0], [2.58, 5.99, 28.27], [1.33, 8.17, 27.33]], "largest_force_eV_per_A": 0.043}, "notes_on_the_results": {"warnings": ["The Fermi level has reached r²SCAN's own conduction band, whose carriers hold it back, so the barriers are less sure. The edges are read just behind the relaxed atoms."]}, "run_times": ["structure search with the learned potential PET-MAD and D3 (131 atoms): 197 s on 16 vCPUs (AMD EPYC).", "r²SCAN+rVV10 potentials and edges of a bulk crystal in our DFT code (24 atoms): 9 s on 16 vCPUs (AMD EPYC).", "HSE06 band edges of a bulk crystal in our DFT code (24 atoms): 19 s on 60 vCPUs (AMD EPYC).", "r²SCAN+rVV10 relaxation of a slab in our DFT code, 3 runs (35 to 131 atoms): 20 to 193 s each on 16 vCPUs (AMD EPYC).", "r²SCAN+rVV10 single point of a slab in our DFT code, 3 runs (35 to 131 atoms): 31 to 292 s each on 16 vCPUs (AMD EPYC, Intel Xeon)."]}